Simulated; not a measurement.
{"material": "P-3m1 Sb₂Te(0001) on Fm-3m CeO₂(111)", "family": "metals on semiconductors and insulators", "design": {"substrate": "CeO2", "film": "Sb2Te", "fit": 1}, "method": "One abrupt interface between two stoichiometric slabs in vacuum, at 0 K, with the film strained to the substrate. Indices are on the axes of each space group's standard setting. Each crystal was relaxed beforehand in r²SCAN+rVV10 in VASP. The learned potential PET-MAD ranked its faces and endings, and with D3 chose the arrangement, and but for magnetic metals and some other magnets set the film's thinning and inner displacements and each slab's far face, which DFT holds as they are. r²SCAN+rVV10 in our DFT code (PAW, 480 eV, dipole correction) relaxed up to 6 Å on each side of the interface, and the same atoms of each slab alone, for up to three pairs of endings. The values are those of the pair with the highest work of separation less the cost of its two cuts, which is the potential's less what the bare slabs gain in DFT. Band edges are those of the unstrained bulk crystals in HSE06, plus any spin–orbit shift from r²SCAN in VASP, lined up by the atoms' potentials in each slab's middle, and followed to the interface along any field there.", "check_against_measurements": {"summary": "The barriers were compared with published measurements on 249 pairs, whatever face was measured and with a pair's two barriers related by its measured gap, and were 0.45 eV off for electrons and 0.53 for holes (root mean square), with the largest misses on wide gaps. Their differences between two substrates under one metal beat predicting none, though for electrons only narrowly without the gaps of over 5 eV, but those between two metals on one substrate didn't: they were 0.44 eV off against 0.38, though 70% of those measured at 0.2 eV or more had the right sign. The works were compared with those of 62 pairs, mostly from liquid drops on ceramics or glass and then raised by 28% (the median by which the solid metals' calculated surface energies exceed their liquids' measured surface tensions), and were 0.76 J/m² too high on average, most of all on nitrides, SiC and diamond, and their differences were worse than predicting none (1.04 against 0.54 J/m²). The dipole is unchecked. Where two metals' barriers were calculated to differ by 0.65 eV or more, the measured difference was typically a third of that, so a ranking of metals is the calculation's, and may not hold in real contacts. The 25 electron barriers that were calculated at 0.6 eV or less, with 1.5 eV or more for holes, were 0.5 eV too low on average. About a fifth of the library was added after this comparison: most of its magnets, ordered alloys and semimetals, every crystal of over 24 atoms, and those with Pr, Nd or a noble gas. Eleven electron barriers with those metals, seven of them Cr's, were then 0.77 eV off, or 0.43 without Cr on BN, which was 2.2 eV too low. Three more were stopped unfinished.", "properties": {"electron barrier": {"bar": "missed, with an error in a change of substrate of 0.63 eV, against a bar of 0.40 and 1.31 for predicting no change", "least_change_taken_as_resolved": "0.65 eV"}, "hole barrier": {"bar": "missed, with an error in a change of substrate of 0.80 eV, against a bar of 0.40 and 1.71 for predicting no change", "least_change_taken_as_resolved": "0.8 eV"}}, "failed": {"a barrier's change between two metals on one substrate": "an error of 0.44 eV, against a bar of 0.40 and 0.38 for predicting no change", "work of separation": "an error in a change of 1.04 J/m², against a bar of 0.45 and 0.54 for predicting no change"}}, "known_limit": "Against measurements of liquid metals on crystals with a gap, this method's works of separation did worse than predicting no change. They are those of ideal, clean faces, and can be many times the measured ones, above all on diamond, SiC and nitrides.", "warnings": ["Nothing tests how far the two crystals would react in time, or whether this interface could be grown. Other faces, endings or oxygen contents can give very different values."], "caution": "Some of these results are doubtful; see the notes after them.", "substrate": {"formula": "CeO2", "space_group": "Fm-3m", "lattice_lengths_A": [5.422, 5.422, 5.422], "face": "(111)", "cells_in_the_ending": 1, "outer_planes_before_relaxing": "O, Ce at 0.8 Å, O at 1.6 Å", "on_the_relaxed_bare_face": "each element's outermost atom lies at a depth of 0.0 Å for O and 0.8 Å for Ce", "hse06_gap_eV": 3.48, "r2scan_rvv10_gap_without_spin_orbit_coupling_eV": 2.23, "spin_orbit_coupling_included": true, "bare_ionisation_energy_eV": 7.22, "bare_electron_affinity_eV": 3.74}, "film": {"formula": "Sb2Te", "space_group": "P-3m1", "lattice_lengths_A": [4.316, 4.316, 17.768], "face": "(0001)", "cells_in_the_ending": 1, "outer_planes_before_relaxing": "Te, Sb at 1.7 Å", "on_the_relaxed_bare_face": "each element's outermost atom lies at a depth of 0.0 Å for Te and 1.6 Å for Sb", "note": "The lattice lengths are the unstrained crystal's, and the bare levels the strained film's.", "bare_work_function_eV": 4.76}, "fit": "3 cells of Sb₂Te(0001) on 4 of CeO₂(111), with [01-10] along [10-1], in 50.9 Å² and 99 atoms; the film is strained by +2.6% and +2.6% in the plane and −3.8% along its normal", "values": {"electron_barrier_eV": 1.08, "hole_barrier_eV": 2.4, "work_of_separation_J_per_m2": 0.33, "shortest_distance_across_A": 3.09, "interface_dipole_eV": -0.06}, "standard_errors": {"work_of_separation_J_per_m2": 0.01, "electron_barrier_eV": 0.17, "hole_barrier_eV": 0.17, "interface_dipole_eV": 0.1, "shortest_distance_across_A": 0.52}, "definitions": {"electron_barrier_eV": "The substrate's conduction edge less the Fermi level.", "hole_barrier_eV": "The Fermi level less the substrate's valence edge.", "work_of_separation_J_per_m2": "The energy to part the interface into two relaxed slabs, with the film still strained.", "shortest_distance_across_A": "The shortest distance between an atom of the substrate and one of the film.", "interface_dipole_eV": "How far joining raises the film's levels against the substrate's, from where a common vacuum level puts them.", "standard_errors": "Rough allowances for tied endings, a field in a slab, charge in r²SCAN's bands or a semimetal's gap on the k-mesh. They aren't statistical, and leave out the method's own error."}, "search": ["the learned potential PET-MAD, with D3's dispersion, relaxed 32 placings of 2 pairs of endings, and has a work of separation of 0.39 J/m² for this one", "CeO₂ ends, before relaxing and in one cell of its face, in O, Ce at 0.8 Å, O at 1.6 Å", "Sb₂Te ends, before relaxing and in one cell of its face, in Te, Sb at 1.7 Å"], "other_endings": ["in the same DFT with Sb₂Te ending in Sb, Sb at 1.5 Å, which ranks 0.01 J/m² behind: electron barrier 0.73 eV, hole barrier 2.75 eV, dipole +0.15 eV and work of separation 0.31 J/m², with a bare work function of 4.62 eV for Sb₂Te and Sb–O nearest across (its joined cell's furthest atom, of O, moved 0.43 Å)", "another pair of endings ties with the first, in this ranking or in the potential's alone, so its values could have come first"], "bonding": "shortest distance across 3.09 Å (Te–O, the film's atom first); contacts within 1.17 times their covalent radii and 0.7 Å of both atoms' shortest: Te–Ce 5.9 per nm² at 3.69–3.77 Å", "structure": {"cell_A": [[7.668, 0.0, 0.0], [-3.834, 6.641, 0.0], [0.0, 0.0, 48.0]], "symbols": "O Ce O O Ce O O Ce O O Ce O O Ce O O Ce O O Ce O O Ce O O Ce O O Ce O O Ce O O Ce O O Ce O O Ce O O Ce O O Ce O O Ce O O Ce O O Ce O O Ce O O Ce O O Ce O O Ce O O Ce O Sb Sb Sb Sb Te Sb Te Sb Te Sb Sb Sb Sb Te Sb Te Sb Te Sb Sb Sb Sb Te Sb Te Sb Te", "substrate_atoms": 72, "positions_from_the_learned_potential_A": [[0.0, 0.0, 6.79], [1.92, 1.11, 7.54], [0.0, 2.21, 8.34], [1.92, 1.11, 9.86], [-0.0, 2.22, 10.66], [3.83, 6.64, 11.43], [0.0, 2.21, 13.0], [-0.0, 0.0, 13.78], [1.92, 1.11, 14.56], [-0.0, 0.0, 16.13], [1.92, 1.11, 16.91], [0.0, 2.21, 17.69], [1.92, 1.1, 19.26], [-0.01, 2.21, 20.03], [3.83, 6.64, 20.82], [-0.03, 2.21, 22.35], [-3.83, 6.64, 23.13], [1.87, 1.17, 23.91], [-1.91, 3.32, 6.79], [0.0, 4.43, 7.54], [-1.92, 5.54, 8.34], [0.0, 4.43, 9.86], [-1.92, 5.54, 10.66], [5.75, 3.32, 11.43], [-1.92, 5.53, 13.0], [5.75, 3.32, 13.78], [0.0, 4.43, 14.56], [5.75, 3.32, 16.13], [0.0, 4.43, 16.91], [-1.92, 5.53, 17.69], [-0.0, 4.43, 19.25], [-1.91, 5.54, 20.03], [-1.92, 3.34, 20.83], [-1.9, 5.57, 22.35], [-1.93, 3.36, 23.16], [-0.02, 4.43, 23.9], [3.84, 0.0, 6.79], [5.75, 1.11, 7.54], [3.84, 2.21, 8.34], [5.75, 1.11, 9.86], [3.83, 2.22, 10.66], [0.0, 6.64, 11.43], [3.83, 2.21, 13.0], [3.83, 0.0, 13.78], [5.75, 1.11, 14.56], [3.83, 0.0, 16.13], [5.75, 1.11, 16.91], [3.83, 2.21, 17.69], [5.75, 1.11, 19.25], [3.83, 2.21, 20.03], [0.02, 6.64, 20.83], [3.83, 2.22, 22.36], [0.03, 6.63, 23.16], [5.72, 1.02, 23.9], [1.92, 3.32, 6.79], [3.84, 4.43, 7.54], [1.92, 5.54, 8.34], [3.84, 4.43, 9.86], [1.92, 5.54, 10.66], [1.92, 3.32, 11.43], [1.92, 5.53, 13.0], [1.92, 3.32, 13.78], [3.83, 4.43, 14.56], [1.92, 3.32, 16.13], [3.83, 4.43, 16.91], [1.92, 5.53, 17.69], [3.83, 4.43, 19.26], [1.92, 5.53, 20.03], [1.9, 3.3, 20.82], [1.94, 5.49, 22.35], [1.9, 3.29, 23.14], [3.91, 4.44, 23.92], [1.11, 2.15, 41.21], [3.67, 6.58, 39.75], [6.22, 2.14, 37.49], [1.11, 2.15, 36.03], [3.67, 6.58, 33.61], [6.22, 2.15, 31.98], [1.12, 2.07, 30.12], [3.67, 6.57, 28.24], [6.21, 2.3, 26.61], [4.95, 4.37, 41.21], [3.67, 2.16, 39.75], [2.39, 4.36, 37.49], [4.95, 4.36, 36.03], [3.67, 2.15, 33.61], [2.39, 4.36, 31.98], [4.87, 4.4, 30.11], [3.66, 2.15, 28.18], [2.27, 4.3, 26.61], [1.11, 6.58, 41.21], [-0.16, 4.37, 39.75], [-1.45, 6.57, 37.49], [1.11, 6.57, 36.03], [-0.17, 4.36, 33.61], [-1.45, 6.57, 31.98], [1.19, 6.62, 30.11], [-0.18, 4.36, 28.22], [-1.32, 6.5, 26.59]], "relaxed_positions_A": [[0.0, 0.0, 6.79], [1.92, 1.11, 7.54], [0.0, 2.21, 8.34], [1.92, 1.11, 9.86], [-0.0, 2.22, 10.66], [3.83, 6.64, 11.43], [0.0, 2.21, 13.0], [0.0, 0.0, 13.78], [1.92, 1.11, 14.56], [0.0, 0.0, 16.13], [1.92, 1.11, 16.91], [0.0, 2.21, 17.69], [1.92, 1.1, 19.26], [-0.01, 2.21, 20.04], [3.83, 6.64, 20.83], [-0.03, 2.21, 22.35], [-3.84, 6.64, 23.13], [1.88, 1.16, 23.89], [-1.91, 3.32, 6.79], [0.0, 4.43, 7.54], [-1.92, 5.54, 8.34], [0.0, 4.43, 9.86], [-1.92, 5.54, 10.66], [5.75, 3.32, 11.43], [-1.92, 5.53, 13.0], [5.75, 3.32, 13.78], [0.0, 4.43, 14.56], [5.75, 3.32, 16.13], [0.0, 4.43, 16.91], [-1.92, 5.53, 17.69], [-0.0, 4.43, 19.26], [-1.92, 5.54, 20.04], [-1.92, 3.33, 20.83], [-1.91, 5.55, 22.35], [-1.92, 3.34, 23.15], [-0.01, 4.43, 23.9], [3.84, 0.0, 6.79], [5.75, 1.11, 7.54], [3.84, 2.21, 8.34], [5.75, 1.11, 9.86], [3.83, 2.22, 10.66], [0.0, 6.64, 11.43], [3.83, 2.21, 13.0], [3.83, 0.0, 13.78], [5.75, 1.11, 14.56], [3.83, 0.0, 16.13], [5.75, 1.11, 16.91], [3.83, 2.21, 17.69], [5.75, 1.11, 19.26], [3.83, 2.21, 20.04], [0.01, 6.64, 20.83], [3.83, 2.21, 22.36], [0.01, 6.63, 23.14], [5.72, 1.04, 23.9], [1.92, 3.32, 6.79], [3.84, 4.43, 7.54], [1.92, 5.54, 8.34], [3.84, 4.43, 9.86], [1.92, 5.54, 10.66], [1.92, 3.32, 11.43], [1.92, 5.53, 13.0], [1.92, 3.32, 13.78], [3.83, 4.43, 14.56], [1.92, 3.32, 16.13], [3.83, 4.43, 16.91], [1.92, 5.53, 17.69], [3.83, 4.43, 19.26], [1.91, 5.53, 20.04], [1.91, 3.31, 20.83], [1.92, 5.51, 22.35], [1.9, 3.31, 23.15], [3.89, 4.44, 23.9], [1.14, 2.16, 41.37], [3.7, 6.59, 39.9], [6.25, 2.15, 37.64], [1.14, 2.16, 36.19], [3.69, 6.59, 33.76], [6.25, 2.16, 32.13], [1.14, 2.08, 30.23], [3.7, 6.58, 28.39], [6.25, 2.28, 26.67], [4.97, 4.38, 41.37], [3.7, 2.17, 39.9], [2.41, 4.37, 37.64], [4.97, 4.37, 36.19], [3.69, 2.16, 33.76], [2.41, 4.37, 32.13], [4.9, 4.4, 30.22], [3.69, 2.16, 28.26], [2.32, 4.31, 26.68], [1.14, 6.59, 41.37], [-0.14, 4.38, 39.9], [-1.42, 6.58, 37.64], [1.14, 6.58, 36.19], [-0.14, 4.37, 33.76], [-1.42, 6.58, 32.13], [1.2, 6.62, 30.23], [-0.15, 4.37, 28.28], [-1.33, 6.52, 26.67]], "largest_force_eV_per_A": 0.037}, "notes_on_the_results": {"warnings": ["Sb₂Te has few states at its Fermi level, which its faces, strain or doping can therefore move, and it's calculated without spin–orbit coupling."]}, "run_times": ["structure search with the learned potential PET-MAD and D3 (99 atoms): 184 s on 16 vCPUs (AMD EPYC).", "r²SCAN+rVV10 potentials and edges of a bulk crystal in our DFT code (3 atoms): 14 s on 16 vCPUs (AMD EPYC).", "HSE06 band edges of a bulk crystal in our DFT code (3 atoms): 74 s on 16 vCPUs (AMD EPYC).", "r²SCAN+rVV10 relaxation of a slab in our DFT code, 3 runs (72 to 99 atoms): 618 to 5,306 s each on 16 vCPUs (AMD EPYC).", "r²SCAN+rVV10 single point of a slab in our DFT code, 3 runs (72 to 99 atoms): 464 to 4,494 s each on 60 vCPUs (AMD EPYC, Intel Xeon).", "r²SCAN+rVV10 relaxation of a slab in our DFT code, 2 runs (27 atoms): 27 to 63 s each on 16 vCPUs (AMD EPYC).", "r²SCAN+rVV10 single point of a slab in our DFT code, 2 runs (27 atoms): 71 to 76 s each on 16 vCPUs (AMD EPYC)."]}